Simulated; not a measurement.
{"material": "P-3m1 ZrS₂(0001) on P6₃/m Ba₄Ta₂O₉(0001)", "family": "junctions of semiconductors and insulators", "design": {"substrate": "Ba4Ta2O9", "film": "ZrS2", "fit": 1}, "method": "One abrupt interface between two stoichiometric slabs in vacuum, at 0 K, with the film strained to the substrate. Indices are on the axes of each space group's standard setting. Each crystal was relaxed beforehand in r²SCAN+rVV10 in VASP. The learned potential PET-MAD ranked its faces and endings, and with D3 chose the arrangement, and but for magnetic metals and some other magnets set the film's thinning and inner displacements and each slab's far face, which DFT holds as they are. r²SCAN+rVV10 in our DFT code (PAW, 480 eV, dipole correction) relaxed up to 6 Å on each side of the interface, and the same atoms of each slab alone, for up to three pairs of endings. The values are those of the pair with the highest work of separation less the cost of its two cuts, which is the potential's less what the bare slabs gain in DFT. Band edges are those of the unstrained bulk crystals in HSE06, plus any spin–orbit shift from r²SCAN in VASP, lined up by the atoms' potentials in each slab's middle, and followed to the interface along any field there.", "check_against_measurements": {"summary": "The valence offsets were compared with published measurements on 103 pairs, whatever face was measured, and the conduction offsets on 40, many of them derived from measured gaps. They were 0.91 and 0.93 eV off (root mean square). Half of the valence offsets were within 0.38 eV, but 19 missed by over 1 eV, and the worst by 3.9 eV. Sorted afterwards, those with a face that is said to be made neutral by a partly filled plane, or with a warning of a field, did no better than predicting no change, and those with a gap of over 6 eV were about 1.2 eV off. The work and the dipole are unchecked. About a fifth of the library was added after this comparison: most of its magnets, ordered alloys and semimetals, every crystal of over 24 atoms, and those with Pr, Nd or a noble gas.", "properties": {"valence offset": {"bar": "missed, with a mean error in a change of 0.92 eV, against a bar of 0.35 and 1.76 for predicting no change", "least_change_taken_as_resolved": "0.95 eV"}, "conduction offset": {"bar": "missed, with a mean error in a change of 0.70 eV, against a bar of 0.35 and 1.42 for predicting no change", "least_change_taken_as_resolved": "0.95 eV"}}}, "warnings": ["Only those faces of Ba₄Ta₂O₉ that have small cells were tried, so it may have one of lower energy.", "Nothing tests how far the two crystals would react in time, or whether this interface could be grown. Other faces, endings or oxygen contents can give very different values."], "caution": "Some of these results are doubtful; see the notes after them.", "substrate": {"formula": "Ba4Ta2O9", "space_group": "P6_3/m", "lattice_lengths_A": [6.069, 6.069, 16.417], "face": "(0001)", "cells_in_the_ending": 2, "outer_planes_before_relaxing": "Ba, O₆ at 1.8 Å, Ba₂ at 2.2 Å, Ta₂ at 2.6 Å", "on_the_relaxed_bare_face": "each element's outermost atom lies at a depth of 0.0 Å for Ba, 1.3 Å for O and 2.3 Å for Ta", "hse06_gap_eV": 5.6, "r2scan_rvv10_gap_without_spin_orbit_coupling_eV": 4.56, "spin_orbit_coupling_included": true, "bare_ionisation_energy_eV": 4.29, "bare_electron_affinity_eV": -1.31}, "film": {"formula": "ZrS2", "space_group": "P-3m1", "lattice_lengths_A": [3.678, 3.678, 5.856], "face": "(0001)", "cells_in_the_ending": 1, "outer_planes_before_relaxing": "S, Zr at 1.4 Å, S at 2.9 Å", "on_the_relaxed_bare_face": "each element's outermost atom lies at a depth of 0.0 Å for S and 1.5 Å for Zr", "note": "The lattice lengths are the unstrained crystal's, and the bare levels the strained film's.", "hse06_gap_eV": 1.67, "r2scan_rvv10_gap_without_spin_orbit_coupling_eV": 1.17, "spin_orbit_coupling_included": true, "bare_ionisation_energy_eV": 6.64, "bare_electron_affinity_eV": 4.97}, "fit": "6 cells of ZrS₂(0001) on 2 of Ba₄Ta₂O₉(0001), with [1-100] along [11-20], in 63.8 Å² and 162 atoms; the film is strained by −4.7% and −4.7% in the plane and +5.0% along its normal", "values": {"valence_offset_eV": -0.1, "conduction_offset_eV": -4.03, "work_of_separation_J_per_m2": 0.32, "shortest_distance_across_A": 3.27, "interface_dipole_eV": 2.25, "alignment": "between types I and II, as the two valence edges are nearly level"}, "standard_errors": {}, "definitions": {"valence_offset_eV": "The film's valence edge less the substrate's.", "conduction_offset_eV": "The film's conduction edge less the substrate's.", "work_of_separation_J_per_m2": "The energy to part the interface into two relaxed slabs, with the film still strained.", "shortest_distance_across_A": "The shortest distance between an atom of the substrate and one of the film.", "interface_dipole_eV": "How far joining raises the film's levels against the substrate's, from where a common vacuum level puts them."}, "search": ["the learned potential PET-MAD, with D3's dispersion, relaxed 32 placings, and has a work of separation of 0.61 J/m² for this one", "Ba₄Ta₂O₉(0001) is made neutral by a partly filled outer plane, and ends, before relaxing and in 2 cells of its face, in Ba, O₆ at 1.8 Å, Ba₂ at 2.2 Å, Ta₂ at 2.6 Å", "ZrS₂ ends, before relaxing and in one cell of its face, in S, Zr at 1.4 Å, S at 2.9 Å"], "other_endings": [], "bonding": "shortest distance across 3.27 Å (S–Ba, the film's atom first); contacts within 1.17 times their covalent radii and 0.7 Å of both atoms' shortest: S–Ba 4.7 per nm² at 3.27–3.29 Å", "structure": {"cell_A": [[6.069, 0.0, 0.0], [0.0, 10.513, 0.0], [0.0, 0.0, 61.44]], "symbols": "Ba O O O O O O Ba Ba Ta Ta Ba O O O Ba O O O Ta Ta Ba Ba O O O O O O Ba Ba O O O O O O Ba Ba Ta Ta Ba O O O Ba O O O Ta Ta Ba Ba O O O O O O Ba Ba O O O O O O Ba Ba Ta Ta Ba O O O Ba O O O Ta Ta Ba Ba O O O O O O Ba S Zr S S Zr S S Zr S S Zr S S Zr S S Zr S S Zr S S Zr S S Zr S S Zr S S Zr S S Zr S S Zr S S Zr S S Zr S S Zr S S Zr S S Zr S S Zr S S Zr S S Zr S S Zr S S Zr S S Zr S", "substrate_atoms": 90, "positions_from_the_learned_potential_A": [[0.04, 10.47, 6.85], [4.8, 9.13, 8.32], [2.01, 10.03, 8.16], [2.61, 7.18, 8.36], [1.55, 4.03, 8.38], [4.76, 4.54, 8.41], [5.71, 1.76, 8.33], [3.03, 1.91, 8.8], [0.04, 6.81, 8.68], [3.09, 8.76, 9.17], [6.05, 3.47, 9.19], [6.07, 0.0, 10.76], [1.6, 8.31, 10.63], [3.35, 10.29, 10.67], [4.21, 7.77, 10.66], [3.04, 5.26, 10.5], [4.61, 2.93, 10.71], [0.26, 5.0, 10.67], [1.18, 2.47, 10.7], [3.03, 8.76, 12.16], [-0.0, 3.5, 12.16], [3.03, 1.75, 12.61], [-0.0, 7.01, 12.61], [2.62, 7.12, 13.0], [4.66, 9.22, 13.0], [1.82, 9.94, 13.0], [5.65, 1.86, 13.0], [1.63, 3.97, 13.0], [4.85, 4.69, 13.0], [0.0, 0.0, 14.78], [3.03, 5.26, 14.78], [3.45, 3.39, 16.55], [1.4, 1.29, 16.55], [4.25, 0.57, 16.55], [0.42, 8.65, 16.55], [4.44, 6.55, 16.55], [1.21, 5.83, 16.55], [3.03, 8.76, 16.95], [-0.0, 3.5, 16.95], [3.03, 1.75, 17.39], [-0.0, 7.01, 17.39], [0.0, 0.0, 18.88], [4.49, 2.26, 18.88], [2.74, 0.23, 18.88], [1.87, 2.76, 18.88], [3.03, 5.26, 18.88], [1.46, 7.52, 18.88], [5.78, 5.49, 18.88], [4.9, 8.02, 18.88], [3.03, 1.75, 20.37], [-0.0, 7.01, 20.37], [3.03, 8.76, 20.81], [-0.0, 3.5, 20.81], [1.4, 1.29, 21.21], [4.25, 0.57, 21.21], [3.45, 3.39, 21.21], [4.44, 6.55, 21.21], [1.21, 5.83, 21.21], [0.42, 8.65, 21.21], [0.0, 0.0, 22.98], [3.03, 5.26, 22.98], [4.66, 9.22, 24.76], [1.82, 9.94, 24.76], [2.62, 7.12, 24.76], [1.63, 3.97, 24.76], [4.85, 4.69, 24.76], [5.65, 1.86, 24.76], [3.03, 1.75, 25.16], [-0.0, 7.01, 25.16], [3.03, 8.77, 25.62], [6.07, 3.5, 25.64], [6.06, 0.02, 27.3], [1.56, 8.2, 27.04], [3.29, 10.26, 27.08], [4.21, 7.74, 27.07], [3.04, 5.24, 27.08], [4.63, 3.04, 27.1], [0.32, 5.03, 27.07], [1.18, 2.5, 27.09], [3.0, 8.73, 28.59], [0.05, 3.51, 28.61], [3.06, 1.55, 29.21], [6.06, 7.19, 29.04], [2.64, 7.03, 29.4], [4.57, 9.29, 29.38], [1.71, 9.82, 29.33], [5.62, 1.92, 29.39], [1.74, 3.87, 29.42], [5.0, 4.79, 29.49], [3.08, 5.2, 31.0], [0.01, 10.43, 54.59], [1.02, 8.68, 53.07], [5.06, 8.68, 51.55], [0.01, 10.44, 48.63], [1.02, 8.68, 47.11], [5.07, 8.68, 45.59], [0.01, 10.44, 42.49], [1.02, 8.68, 40.96], [5.07, 8.68, 39.44], [6.05, 10.44, 36.5], [1.01, 8.71, 35.0], [5.06, 8.66, 33.45], [0.01, 3.42, 54.59], [1.02, 1.67, 53.07], [5.06, 1.67, 51.55], [0.01, 3.43, 48.63], [1.02, 1.67, 47.11], [5.07, 1.67, 45.59], [0.01, 3.43, 42.49], [1.02, 1.67, 40.96], [5.07, 1.67, 39.44], [0.01, 3.41, 36.55], [1.01, 1.65, 35.0], [5.05, 1.71, 33.46], [3.04, 1.67, 54.59], [4.05, 10.43, 53.07], [2.03, 10.43, 51.55], [3.04, 1.68, 48.63], [4.05, 10.44, 47.11], [2.03, 10.43, 45.59], [3.04, 1.68, 42.49], [4.05, 10.44, 40.96], [2.03, 10.43, 39.44], [3.03, 1.65, 36.51], [4.04, 10.43, 34.94], [2.0, 10.44, 33.44], [0.01, 6.93, 54.59], [1.02, 5.17, 53.07], [5.06, 5.18, 51.55], [0.01, 6.93, 48.63], [1.02, 5.18, 47.11], [5.07, 5.18, 45.59], [0.01, 6.93, 42.49], [1.02, 5.18, 40.96], [5.07, 5.18, 39.44], [0.01, 6.96, 36.55], [1.03, 5.18, 35.1], [5.1, 5.18, 33.53], [3.04, 5.18, 54.59], [4.05, 3.42, 53.07], [2.03, 3.43, 51.55], [3.04, 5.18, 48.63], [4.05, 3.43, 47.11], [2.03, 3.43, 45.59], [3.04, 5.18, 42.49], [4.05, 3.43, 40.96], [2.03, 3.43, 39.44], [3.06, 5.18, 36.56], [4.06, 3.41, 35.06], [2.02, 3.44, 33.51], [3.04, 8.68, 54.59], [4.05, 6.92, 53.07], [2.03, 6.93, 51.55], [3.04, 8.68, 48.63], [4.05, 6.93, 47.11], [2.03, 6.93, 45.59], [3.04, 8.68, 42.49], [4.05, 6.93, 40.96], [2.03, 6.93, 39.44], [3.03, 8.71, 36.51], [4.06, 6.95, 35.05], [2.02, 6.93, 33.51]], "relaxed_positions_A": [[0.04, 10.47, 6.85], [4.8, 9.13, 8.32], [2.01, 10.03, 8.16], [2.61, 7.18, 8.36], [1.55, 4.03, 8.38], [4.76, 4.54, 8.41], [5.71, 1.76, 8.33], [3.03, 1.91, 8.8], [0.04, 6.81, 8.68], [3.09, 8.76, 9.17], [6.05, 3.47, 9.19], [6.07, 0.0, 10.76], [1.6, 8.31, 10.63], [3.35, 10.29, 10.67], [4.21, 7.77, 10.66], [3.04, 5.26, 10.5], [4.61, 2.93, 10.71], [0.26, 5.0, 10.67], [1.18, 2.47, 10.7], [3.03, 8.76, 12.16], [0.0, 3.5, 12.16], [3.03, 1.75, 12.61], [0.0, 7.01, 12.61], [2.62, 7.12, 13.0], [4.66, 9.22, 13.0], [1.82, 9.94, 13.0], [5.65, 1.86, 13.0], [1.63, 3.97, 13.0], [4.85, 4.69, 13.0], [0.0, 0.0, 14.78], [3.03, 5.26, 14.78], [3.45, 3.39, 16.55], [1.4, 1.29, 16.55], [4.25, 0.57, 16.55], [0.42, 8.65, 16.55], [4.44, 6.55, 16.55], [1.21, 5.83, 16.55], [3.03, 8.76, 16.95], [0.0, 3.5, 16.95], [3.03, 1.75, 17.39], [0.0, 7.01, 17.39], [0.0, 0.0, 18.88], [4.49, 2.26, 18.88], [2.74, 0.23, 18.88], [1.87, 2.76, 18.88], [3.03, 5.26, 18.88], [1.46, 7.52, 18.88], [5.78, 5.49, 18.88], [4.9, 8.02, 18.88], [3.03, 1.75, 20.37], [0.0, 7.01, 20.37], [3.03, 8.76, 20.81], [0.0, 3.5, 20.81], [1.4, 1.29, 21.21], [4.25, 0.57, 21.21], [3.45, 3.39, 21.21], [4.44, 6.55, 21.21], [1.21, 5.83, 21.21], [0.42, 8.65, 21.21], [0.0, 0.0, 22.98], [3.03, 5.26, 22.98], [4.66, 9.22, 24.76], [1.82, 9.94, 24.76], [2.62, 7.12, 24.76], [1.63, 3.97, 24.76], [4.85, 4.69, 24.76], [5.65, 1.86, 24.76], [3.03, 1.75, 25.16], [0.0, 7.01, 25.16], [3.03, 8.77, 25.59], [6.07, 3.5, 25.61], [6.07, 0.02, 27.25], [1.57, 8.2, 27.05], [3.29, 10.26, 27.08], [4.2, 7.74, 27.07], [3.04, 5.25, 27.04], [4.64, 3.05, 27.12], [0.32, 5.03, 27.09], [1.17, 2.5, 27.09], [3.01, 8.73, 28.57], [0.05, 3.5, 28.6], [3.06, 1.54, 29.16], [6.07, 7.19, 29.02], [2.66, 7.02, 29.4], [4.57, 9.31, 29.38], [1.7, 9.8, 29.32], [5.64, 1.91, 29.39], [1.76, 3.87, 29.4], [5.02, 4.78, 29.51], [3.09, 5.2, 30.96], [0.01, 10.44, 54.63], [1.02, 8.68, 53.11], [5.07, 8.68, 51.59], [0.01, 10.44, 48.67], [1.02, 8.69, 47.15], [5.07, 8.69, 45.63], [0.01, 10.44, 42.53], [1.02, 8.69, 41.0], [5.07, 8.69, 39.48], [6.04, 10.44, 36.51], [1.0, 8.7, 35.01], [5.05, 8.65, 33.47], [0.01, 3.43, 54.63], [1.02, 1.67, 53.11], [5.07, 1.68, 51.59], [0.01, 3.43, 48.67], [1.02, 1.68, 47.15], [5.07, 1.68, 45.63], [0.01, 3.43, 42.53], [1.02, 1.68, 41.0], [5.07, 1.68, 39.48], [0.01, 3.4, 36.57], [1.0, 1.66, 35.01], [5.05, 1.71, 33.47], [3.05, 1.68, 54.63], [4.06, 10.43, 53.11], [2.03, 10.44, 51.59], [3.05, 1.68, 48.67], [4.06, 10.44, 47.15], [2.04, 10.44, 45.63], [3.05, 1.68, 42.53], [4.06, 10.44, 41.0], [2.04, 10.44, 39.48], [3.03, 1.65, 36.52], [4.04, 10.44, 34.94], [1.99, 10.44, 33.45], [0.01, 6.93, 54.63], [1.02, 5.17, 53.11], [5.07, 5.18, 51.59], [0.01, 6.93, 48.67], [1.02, 5.18, 47.15], [5.07, 5.18, 45.63], [0.01, 6.93, 42.53], [1.02, 5.18, 41.0], [5.07, 5.18, 39.48], [0.01, 6.96, 36.57], [1.02, 5.18, 35.12], [5.1, 5.18, 33.55], [3.05, 5.18, 54.63], [4.06, 3.42, 53.11], [2.03, 3.43, 51.59], [3.05, 5.18, 48.67], [4.06, 3.43, 47.15], [2.04, 3.43, 45.63], [3.05, 5.18, 42.53], [4.06, 3.43, 41.0], [2.04, 3.43, 39.48], [3.06, 5.18, 36.58], [4.05, 3.41, 35.07], [2.02, 3.44, 33.53], [3.05, 8.68, 54.63], [4.06, 6.93, 53.11], [2.03, 6.93, 51.59], [3.05, 8.69, 48.67], [4.06, 6.93, 47.15], [2.04, 6.93, 45.63], [3.05, 8.69, 42.53], [4.06, 6.93, 41.0], [2.04, 6.93, 39.48], [3.03, 8.71, 36.52], [4.05, 6.95, 35.07], [2.01, 6.92, 33.53]], "largest_force_eV_per_A": 0.047}, "notes_on_the_results": {"warnings": ["Ba₄Ta₂O₉'s bare levels, and so the dipole, are those of its partly filled plane, and may be far from a real surface's. So may the line-up, where the crystals hardly bond.", "In the slab of ZrS₂, the elements' potentials have shifted from the bulk's by amounts that differ by 0.50 eV, and their mean places its edges.", "The joined cell has next to no gap in r²SCAN, so the offsets depend on how the states there are filled."]}, "run_times": ["structure search with the learned potential PET-MAD and D3 (162 atoms): 221 s on 16 vCPUs (AMD EPYC).", "r²SCAN+rVV10 potentials and edges of a bulk crystal in our DFT code, 2 runs (3 to 30 atoms): 9 to 11 s each on 16 vCPUs (AMD EPYC, Intel Xeon).", "HSE06 band edges of a bulk crystal in our DFT code (30 atoms): 21 s on 60 vCPUs (AMD EPYC).", "HSE06 band edges of a bulk crystal in our DFT code (3 atoms): 8 s on 16 vCPUs (AMD EPYC).", "r²SCAN+rVV10 relaxation of a slab in our DFT code, 3 runs (72 to 162 atoms): 85 to 996 s each on 16 vCPUs (Intel Xeon).", "r²SCAN+rVV10 single point of a slab in our DFT code, 3 runs (72 to 162 atoms): 42 to 208 s each on 16 vCPUs (Intel Xeon)."]}